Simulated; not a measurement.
{"reaction": "Ru(CO)4 + HF → RuHF(CO)4", "what": "Oxidative addition in the gas: the metal inserts into the F–H bond of HF.", "about": "One reaction of two uncharged molecules in the gas. The first is a precursor for atomic layer or chemical vapour deposition, a fragment of one or the product of its earlier exchanges, and the other a co-reactant, etchant, by-product or radical that it may meet. Such reactions run where doses overlap, and are only analogues of those on a surface. The reaction was listed by rule, so the same pair may react faster in another way, and its molecules may never have been made. Each is taken as a monomer, though some, such as BH3 and many of Al's, dimerise. Formulas show which atoms are joined, and no multiple bonds.", "method": {"program": "PySCF 2.15.1, in Gaussian basis sets with density fitting. Elements beyond Kr have scalar-relativistic core potentials, and lighter ones no relativity.", "search": "The learned potential OrbMol-v2 searched each molecule's shapes, conformers and spins. It sought the path from random guesses with the bonds half made, and by drawing the free molecules together, and followed each saddle down on both sides. Isomers of one complex are taken to interconvert freely.", "structures": "The lowest few forms of each molecule and the lowest path's saddles were relaxed in ωB97X-D3(BJ), in def2-TZVP with def2-SVP on C and H. So were that path's intermediates, and the reactants' complex and the deepest one where the potential binds them by over 34 kJ/mol, in one whole spin. That functional also gave the harmonic vibrations (by finite differences), the dipoles, the Mayer bond orders and the Hirshfeld charges, whose free atoms are spherical, spin-restricted Hartree–Fock ones.", "energies": "Single points on those structures in def2-TZVPD, with no counterpoise correction. ωB97M-V is the main method, and each molecule has the spin that is lowest in it. Open shells are unrestricted, and so is a singlet saddle, pair's complex or molecule with a partly filled d shell, where ωB97X-D3(BJ) finds that lower. Those states were tested for stability only in that functional, from which the others start. The d⁰ molecules of Cr, Ru and Os were tested too, unless a doubt says otherwise, but are taken as open shells only where all four functionals prefer that by 8 kJ/mol or more, since exact exchange favours it. Other singlet molecules are restricted and untested. r²SCAN has no exact exchange, and usually puts barriers too low. Spin–orbit coupling is left out, but for the levels of free O, OH and halogen atoms, which are from separate first-order PBE0 runs in our DFT code.", "CCSD(T)": "On restricted Hartree–Fock orbitals with a frozen core, in def2-TZVPP, plus MP2's change on going to def2-QZVPP. It isn't extrapolated to a complete basis. Transition metals' outer s and p shells, and the d shells of Ga to Br and In to I, are correlated in these valence bases with no counterpoise correction, which overbinds their saddles and complexes (by up to 26 kJ/mol, or 39%, in a few tests in MP2).", "thermal_terms": "Ideal gases at 1 bar, of rigid rotors with unscaled harmonic vibrations, each in one conformer. The entropy of modes under about 100 cm⁻¹ is damped by Grimme's formula. All the methods share these terms.", "rates": "Transition-state theory from the free reactants over each saddle, with Eckart's tunnelling. That is in series with their meeting, as hard spheres 5 Å across, and with the products' parting, by detailed balance with such a meeting (or for a single product, with its falling apart at kT/h). They're forward rates, in the limit of high pressure, with any complex in a steady state. An error of 10 kJ/mol changes one eightfold at 300 °C. The shared entropies' error can be tenfold too, and isn't in the spread."}, "known_errors": ["Against measurements on small molecules, ωB97M-V missed three of our five marks. Its reaction enthalpies are off by 7 kJ/mol on average (8%) in 27 cases with no transition metal, which passed, and by 20 (24%) in 14 with one, which missed. Its 16 rates of abstraction are off threefold on average, which passed. Its 12 other rates are off twentyfold, and their changes between like cases by 106%, which missed. The worst are its only two of transition metals: Ti(NMe2)4 with NH3 is ten million times too slow, for no known reason, and Fe(CO)4 with H2, which changes spin, 20,000 times too fast. Its 20 activation energies are off by 7 kJ/mol (42%), which missed. In that order CCSD(T), which lacks that Ti case, is off by 6%, 16%, elevenfold, eightfold and 21%. Four more cases have no calculated rate. Nearly all the rates are of silanes and germanes, and none is of Mo, W, Ru, Rh or Ir, nor of an exchange between centres, a silylation, an addition to an oxo or a transfer of O.", "In 47 random cases with a rate, most of them small, a separate search from other random starts gave one over ten times higher in 1 (2%), by 300,000 times, and over ten times lower in 2.", "DFT refines only the potential's lowest saddle for a stage, unless that fails. "], "molecules": {"Ru(CO)4": {"spin": "singlet", "charges_e": ["Ru +0.13"], "dipole_D": 1.3, "symmetry_number": 2}, "HF": {"spin": "singlet", "reacting_bonds": ["F–H 0.93 Å, order 0.97"], "charges_e": ["F -0.22"], "dipole_D": 1.9, "symmetry_number": 1}, "RuHF(CO)4": {"spin": "singlet", "reacting_bonds": ["Ru–F 2.01 Å, order 0.67", "Ru–H 1.61 Å, order 0.83"], "charges_e": ["Ru +0.28"], "dipole_D": 3.57, "symmetry_number": 1}}, "the_parted_bond_in_the_product": "F–H 2.54 Å, order 0.00", "reaction_enthalpy_at_298_K_kJ_mol": {"ωB97M-V": -79.5, "PW6B95-D3(BJ)": -51.1, "PBE0-D3(BJ)": -48.4, "r²SCAN-D4": -66.8, "CCSD(T)": -59.1, "range": "31.1 kJ/mol, 51% of their mean size", "signs": "agree"}, "of_which_zero_point_kJ_mol": 5.3, "reaction_entropy_at_298_K_J_mol_K": -141.0, "ωB97M-V_reaction_free_energy_at_1_bar_kJ_mol": {"100 °C": -26.8, "200 °C": -12.7, "300 °C": 1.5, "400 °C": 15.5}, "paths": [{"whole_spin": "singlet", "tries": 192, "path": "The lowest found. A lower one may exist.", "stages": [{"saddle_between": "the reactants' complex and the product, by descents in DFT", "imaginary_mode_cm-1": "1315i", "enthalpy_over_the_free_reactants_at_298_K_kJ_mol": {"ωB97M-V": 55.9, "PW6B95-D3(BJ)": 76.5, "PBE0-D3(BJ)": 71.3, "r²SCAN-D4": 48.3, "CCSD(T)": 74.3, "range": "28.2 kJ/mol, 43% of their mean size", "signs": "agree"}, "of_which_zero_point_kJ_mol": -3.1, "entropy_at_298_K_J_mol_K": -138.3, "parting": ["F–H 1.28 Å, order 0.34"], "forming": ["Ru–F 2.16 Å, order 0.34", "Ru–H 1.70 Å, order 0.53"], "charge_on_the_first_reactants_atoms_e": 0.22, "structure_Å": "Ru 0.00 0.00 0.00; C 0.57 -0.56 1.86; O 0.89 -0.88 2.90; C 1.51 -0.58 -1.09; O 2.38 -0.90 -1.75; C -0.92 -1.56 -0.45; O -1.48 -2.52 -0.74; C -1.71 0.89 0.34; O -2.70 1.43 0.51; F 0.78 1.99 -0.30; H 0.09 1.28 -1.11"}], "lowest_complexes_found": [{"what": "the reactants' complex", "enthalpy_over_the_free_reactants_at_298_K_kJ_mol": {"ωB97M-V": -26.9, "PW6B95-D3(BJ)": -22.1, "PBE0-D3(BJ)": -23.9, "r²SCAN-D4": -21.9, "range": "5.0 kJ/mol, 21% of their mean size", "signs": "agree"}, "entropy_at_298_K_J_mol_K": -123.9, "parting": ["F–H 0.96 Å, order 0.89"], "forming": ["Ru–F 3.21 Å, order 0.03", "Ru–H 2.25 Å, order 0.08"], "charge_on_the_first_reactants_atoms_e": 0.17}]}], "rates": {"°C": [100, 200, 300, 400], "log10_rate_constant_cm3_per_molecule_and_s": {"ωB97M-V": [-20.9, -19.3, -18.2, -17.4], "PW6B95-D3(BJ)": [-23.8, -21.6, -20.1, -19.0], "PBE0-D3(BJ)": [-23.1, -21.0, -19.6, -18.6], "r²SCAN-D4": [-19.9, -18.5, -17.5, -16.8], "CCSD(T)": [-23.5, -21.3, -19.9, -18.8], "range": [3.9, 3.1, 2.6, 2.2]}, "ωB97M-V_log10_chance_per_collision": [-11.6, -10.1, -9.0, -8.2], "ωB97M-V_limited_at_300_°C_by": "a saddle", "ωB97M-V_tunnelling_factor_at_the_highest_saddle": [3.6, 2.1, 1.6, 1.4]}, "doubts": ["A single product has to lose its energy in collisions, so at a reactor's low pressure the rate can be far lower, or the product may fall apart in another way."], "run_times": ["search over shapes, conformers and spins, with the learned potential OrbMol-v2, 3 runs (2 to 11 atoms): 12 to 49 s each on 4 vCPUs (AMD EPYC, Intel Xeon).", "ωB97X-D3(BJ) relaxations and vibrations, and single points in four functionals, in PySCF, 2 runs (9 to 11 atoms): 677 to 1,311 s each on 8 vCPUs (AMD EPYC).", "ωB97X-D3(BJ) relaxations and vibrations, and single points in four functionals, in PySCF (2 atoms): 10 s on 4 vCPUs (AMD EPYC).", "search for a reaction's path, with the learned potential OrbMol-v2, 2 runs (11 atoms): 241 to 618 s each on 16 vCPUs (AMD EPYC).", "ωB97X-D3(BJ) saddle search and vibrations, and single points in four functionals, in PySCF (11 atoms): 2,340 s on 8 vCPUs (AMD EPYC).", "ωB97X-D3(BJ) relaxation of a complex, its vibrations, and single points in four functionals, in PySCF (11 atoms): 2,888 s on 8 vCPUs (AMD EPYC).", "CCSD(T) in a triple-zeta basis, and MP2 in that and a quadruple-zeta one, in PySCF, 2 runs (11 atoms): 3,047 to 3,329 s each on 32 vCPUs (AMD EPYC).", "CCSD(T) in a triple-zeta basis, and MP2 in that and a quadruple-zeta one, in PySCF (9 atoms): 1,792 s on 16 vCPUs (AMD EPYC).", "CCSD(T) in a triple-zeta basis, and MP2 in that and a quadruple-zeta one, in PySCF (2 atoms): 4 s on 4 vCPUs (AMD EPYC)."]}